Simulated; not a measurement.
{"formula": "Sr6Ta2O11", "space_group": "P1", "property": "surface energy and band edges", "of": {"face": "(1 1 0)", "terminations": ["Sr (out of SrO), with SrO2 at 0.49 Å and 2 O at 1.12 Å beneath it as cut", "SrO, with Sr at 0.48 Å, O (out of SrO) at 0.83 Å and SrO at 1.21 Å beneath it as cut"]}, "method": {"name": "r²SCAN on a slab", "program": "dft"}, "notes": ["The cut isn't flat, but goes round some atoms.", "The cut breaks 19.1 Sr–O (2.39 to 2.86 Å) and 1.7 Ta–O (1.98 to 2.00 Å) bonds per nm², for the two new faces together.", "The slab's two sides differ, so its energy and stress are their means, and any pair of numbers is in the order of the terminations.", "The slab is bare and stoichiometric. A learned potential (PET-OMat) chose its cut.", "The values leave out spin–orbit coupling.", "The remaining notes are on the crystal's structure and ground state.", "In a wide-gap oxide of Ti, V, Nb, Ta, Mo or W, the gap in r²SCAN is typically 0 to 15% below the measured edge of absorption, by our tests."], "caution": "Some of these results are doubtful; see the notes after them.", "structure": {"cell": {"a": 5.954, "b": 5.966, "c": 19.298, "alpha": 81.73, "beta": 82.44, "gamma": 60.07}, "sites": [["Sr", "1a", 0, 0, 0], ["Sr", "1a", 0.0256, 0.0806, 0.8167], ["Sr", "1a", 0.1771, 0.2619, 0.4031], ["Sr", "1a", 0.227, 0.3584, 0.2198], ["Sr", "1a", 0.3083, 0.3153, 0.031], ["Sr", "1a", 0.3883, 0.4431, 0.6894], ["Sr", "1a", 0.4731, 0.588, 0.5004], ["Sr", "1a", 0.5251, 0.634, 0.318], ["Sr", "1a", 0.6629, 0.7177, 0.9021], ["Sr", "1a", 0.6915, 0.7953, 0.7196], ["Sr", "1a", 0.8275, 0.8898, 0.53], ["Sr", "1a", 0.8763, 0.0434, 0.1891], ["Ta", "1a", 0.0281, 0.2448, 0.6099], ["Ta", "1a", 0.3413, 0.3997, 0.8602], ["Ta", "1a", 0.6735, 0.6795, 0.1099], ["Ta", "1a", 0.8482, 0.9567, 0.3596], ["O", "1a", 0.004, 0.6796, 0.1099], ["O", "1a", 0.0535, 0.5185, 0.796], ["O", "1a", 0.0815, 0.0699, 0.2971], ["O", "1a", 0.0965, 0.6712, 0.9241], ["O", "1a", 0.1481, 0.7036, 0.4169], ["O", "1a", 0.1602, 0.061, 0.5296], ["O", "1a", 0.1858, 0.4721, 0.5815], ["O", "1a", 0.2167, 0.1076, 0.6906], ["O", "1a", 0.2324, 0.1551, 0.9129], ["O", "1a", 0.4445, 0.6447, 0.8031], ["O", "1a", 0.4839, 0.8052, 0.0295], ["O", "1a", 0.5164, 0.0378, 0.1381], ["O", "1a", 0.5402, 0.5542, 0.1903], ["O", "1a", 0.5434, 0.2004, 0.3057], ["O", "1a", 0.5893, 0.1205, 0.7991], ["O", "1a", 0.6265, 0.2902, 0.925], ["O", "1a", 0.6256, 0.8415, 0.4226], ["O", "1a", 0.6985, 0.5753, 0.6103], ["O", "1a", 0.7523, 0.239, 0.4221], ["O", "1a", 0.8009, 0.0872, 0.6374], ["O", "1a", 0.8986, 0.3212, 0.0817], ["O", "1a", 0.9287, 0.6892, 0.2947]], "relaxed_in": "r²SCAN", "starting_structure": "a guess, made by putting other elements into another crystal's structure, and relaxing or resizing it with learned potentials", "slab": {"atoms": 152, "thickness_A": 20.4, "surface_cell": {"a": 5.97, "b": 19.3, "gamma": 89.3}}}, "values": {"mean_surface_energy_J_per_m2": null, "ionisation_energy_eV": null, "electron_affinity_eV": null}, "ground_state": {"method": "r²SCAN", "program": "dft", "energy_above_hull_meV_per_atom": 0, "magnetic_order": "none"}, "notes_on_the_results": {"notes": ["As cut, the slab has an electric field inside, from a polar cut or from charge that passes between its sides, and it wasn't relaxed. Another termination of this face needn't have one. Such a field tilts a slab's levels, and makes its energy depend on its thickness. So its figures are unreliable, and none is given as a value."], "on_the_method": {"known_error": "None applies, since it gives no value."}}, "run_times": {"this_property": ["The learned potential PET-OMat, first guess at the structure, which DFT may not use (38 atoms): 19 s on 4 vCPUs (AMD EPYC).", "The learned potential PET-OMat, screening and relaxations of candidate slabs, 7 runs: from 2.2 min (at most 128 atoms, 1 face) to 11 min (at most 128 atoms, 16 faces) on 16 vCPUs, summing to 37 min.", "r²SCAN single point, 32 runs: from 14 s (38 atoms, 40 k-points) to 8.6 min (38 atoms, 480 k-points) on 16 vCPUs, summing to 1.8 h.", "r²SCAN single point, 2 runs (190 atoms, 30 k-points, cell with vacuum): 12 to 14 min each on 32 vCPUs (Intel Xeon).", "r²SCAN single point with band energies, 2 runs (38 atoms, 16 k-points, bands at 1 k-point): 7 to 19 s each on 16 vCPUs.", "HSE06 single point with band energies (38 atoms, 16 k-points, bands at 3 k-points): 2.5 min on 32 vCPUs (Intel Xeon).", "Together these used 54 vCPU-hours.", "These runs were for 11 cuts of its faces together."]}}